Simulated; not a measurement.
{"material": "Pnma GeS(001) on Fddd Sc₂S₃(001)", "family": "junctions of semiconductors and insulators", "design": {"substrate": "Sc2S3", "film": "GeS", "fit": 1}, "method": "One abrupt interface between two stoichiometric slabs in vacuum, at 0 K, with the film strained to the substrate. Indices are on the axes of each space group's standard setting. Each crystal was relaxed beforehand in r²SCAN+rVV10 in VASP. The learned potential PET-MAD ranked its faces and endings, and with D3 chose the arrangement, and but for magnetic metals and some other magnets set the film's thinning and inner displacements and each slab's far face, which DFT holds as they are. r²SCAN+rVV10 in our DFT code (PAW, 480 eV, dipole correction) relaxed up to 6 Å on each side of the interface, and the same atoms of each slab alone, for up to three pairs of endings. The values are those of the pair with the highest work of separation less the cost of its two cuts, which is the potential's less what the bare slabs gain in DFT. Band edges are those of the unstrained bulk crystals in HSE06, plus any spin–orbit shift from r²SCAN in VASP, lined up by the atoms' potentials in each slab's middle, and followed to the interface along any field there.", "check_against_measurements": {"summary": "The valence offsets were compared with published measurements on 103 pairs, whatever face was measured, and the conduction offsets on 40, many of them derived from measured gaps. They were 0.91 and 0.93 eV off (root mean square). Half of the valence offsets were within 0.38 eV, but 19 missed by over 1 eV, and the worst by 3.9 eV. Sorted afterwards, those with a face that is said to be made neutral by a partly filled plane, or with a warning of a field, did no better than predicting no change, and those with a gap of over 6 eV were about 1.2 eV off. The work and the dipole are unchecked. About a fifth of the library was added after this comparison: most of its magnets, ordered alloys and semimetals, every crystal of over 24 atoms, and those with Pr, Nd or a noble gas.", "properties": {"valence offset": {"bar": "missed, with a mean error in a change of 0.92 eV, against a bar of 0.35 and 1.76 for predicting no change", "least_change_taken_as_resolved": "0.95 eV"}, "conduction offset": {"bar": "missed, with a mean error in a change of 0.70 eV, against a bar of 0.35 and 1.42 for predicting no change", "least_change_taken_as_resolved": "0.95 eV"}}}, "known_limit": "Our DFT code often warns that a k-mesh, which is shifted off Γ, lacks the crystal's symmetry. For 107 bulk crystals with that warning, the HSE06 gaps were within 0.1 eV of VASP's. Its effect on the slabs is untested.", "warnings": ["Nothing tests how far the two crystals would react in time, or whether this interface could be grown. Other faces, endings or oxygen contents can give very different values."], "substrate": {"formula": "Sc2S3", "space_group": "Fddd", "lattice_lengths_A": [7.385, 10.382, 22.053], "face": "(001)", "cells_in_the_ending": 1, "outer_planes_before_relaxing": "ScS₂, Sc₂S₂ at 1.8 Å", "on_the_relaxed_bare_face": "each element's outermost atom lies at a depth of 0.0 Å for S and 0.3 Å for Sc", "hse06_gap_eV": 1.93, "r2scan_rvv10_gap_without_spin_orbit_coupling_eV": 1.31, "spin_orbit_coupling_included": false, "bare_ionisation_energy_eV": 6.01, "bare_electron_affinity_eV": 4.08}, "film": {"formula": "GeS", "space_group": "Pnma", "lattice_lengths_A": [10.519, 3.602, 4.409], "face": "(001)", "cells_in_the_ending": 1, "outer_planes_before_relaxing": "Ge, S₂ at 1.6 Å, Ge at 2.2 Å", "on_the_relaxed_bare_face": "each element's outermost atom lies at a depth of 0.0 Å for Ge and 1.2 Å for S", "note": "The lattice lengths are the unstrained crystal's, and the bare levels the strained film's.", "hse06_gap_eV": 1.69, "r2scan_rvv10_gap_without_spin_orbit_coupling_eV": 1.3, "spin_orbit_coupling_included": true, "bare_ionisation_energy_eV": 5.12, "bare_electron_affinity_eV": 3.43}, "fit": "2 cells of GeS(001) on 2 of Sc₂S₃(001), with [010] along [100], in 76.7 Å² and 160 atoms; the film is strained by +2.5% and −1.3% in the plane and −1.6% along its normal", "values": {"valence_offset_eV": 0.84, "conduction_offset_eV": 0.6, "work_of_separation_J_per_m2": 0.44, "shortest_distance_across_A": 2.76, "interface_dipole_eV": -0.05, "alignment": "staggered (type II), with the lower conduction edge in Sc₂S₃ and the higher valence edge in GeS"}, "standard_errors": {}, "definitions": {"valence_offset_eV": "The film's valence edge less the substrate's.", "conduction_offset_eV": "The film's conduction edge less the substrate's.", "work_of_separation_J_per_m2": "The energy to part the interface into two relaxed slabs, with the film still strained.", "shortest_distance_across_A": "The shortest distance between an atom of the substrate and one of the film.", "interface_dipole_eV": "How far joining raises the film's levels against the substrate's, from where a common vacuum level puts them."}, "search": ["the learned potential PET-MAD, with D3's dispersion, relaxed 32 placings, and has a work of separation of 0.50 J/m² for this one", "Sc₂S₃ ends, before relaxing and in one cell of its face, in ScS₂, Sc₂S₂ at 1.8 Å", "GeS ends, before relaxing and in one cell of its face, in Ge, S₂ at 1.6 Å, Ge at 2.2 Å"], "other_endings": [], "bonding": "shortest distance across 2.76 Å (Ge–S, the film's atom first); contacts within 1.17 times their covalent radii and 0.7 Å of both atoms' shortest: S–Sc 1.3 per nm² at 2.79 Å, Ge–Sc 2.6 per nm² at 2.85–2.87 Å", "structure": {"cell_A": [[-4.281, 6.018, 0.0], [-8.46, -6.018, 0.0], [0.0, 0.0, 57.6]], "symbols": "Sc S S Sc S S Sc S S Sc Sc S S Sc S S Sc S S Sc Sc S S Sc S S Sc S S Sc Sc S S Sc S S Sc S S Sc Sc S S Sc S S Sc S S Sc Sc S S Sc S S Sc S S Sc Sc S S Sc S S Sc S S Sc Sc S S Sc S S Sc S S Sc Ge S S Ge Ge S S Ge Ge S S Ge Ge S S Ge Ge S S Ge Ge S S Ge Ge S S Ge Ge S S Ge Ge S S Ge Ge S S Ge Ge S S Ge Ge S S Ge Ge S S Ge Ge S S Ge Ge S S Ge Ge S S Ge Ge S S Ge Ge S S Ge Ge S S Ge Ge S S Ge", "substrate_atoms": 80, "positions_from_the_learned_potential_A": [[-10.6, -3.0, 7.1], [-8.63, -1.59, 6.83], [-4.11, 1.59, 6.84], [-7.42, -3.01, 8.57], [-1.09, 1.5, 8.7], [-11.66, -1.5, 8.7], [-9.56, 0.0, 8.61], [-4.24, 1.57, 10.44], [-8.5, -1.57, 10.44], [-2.14, 3.01, 10.55], [-5.33, 3.01, 12.31], [-3.21, 4.45, 12.37], [-9.53, -4.45, 12.37], [-0.0, 0.0, 14.11], [-8.45, -1.55, 14.16], [-4.29, 1.55, 14.16], [-2.14, 3.01, 14.21], [-9.47, -4.54, 15.94], [-3.27, 4.54, 15.94], [-5.33, 3.01, 16.0], [-0.0, -0.0, 17.83], [-4.32, 1.53, 17.89], [-8.42, -1.53, 17.89], [-3.19, 0.0, 19.62], [-3.24, 4.56, 19.67], [-1.04, 1.46, 19.67], [-5.33, 3.01, 19.72], [-8.49, -1.44, 21.46], [-4.26, 1.44, 21.46], [-0.0, 0.0, 21.52], [-3.2, -0.02, 23.29], [-1.09, 1.43, 23.37], [-11.64, -1.44, 23.36], [-10.6, -2.98, 25.1], [-4.22, 1.48, 25.16], [-8.52, -1.49, 25.17], [-12.7, -0.01, 25.17], [-3.21, 4.47, 26.89], [-1.14, 1.48, 26.97], [-9.57, -0.02, 26.95], [-4.23, -3.0, 7.1], [-2.26, -1.59, 6.83], [-10.48, 1.59, 6.84], [-5.33, 3.01, 8.57], [-7.46, 1.5, 8.7], [-5.29, -1.5, 8.7], [-3.19, 0.0, 8.61], [-6.33, -4.45, 10.44], [-6.41, 4.45, 10.44], [-4.23, -3.01, 10.55], [-7.42, -3.01, 12.31], [-5.3, -1.57, 12.37], [-7.44, 1.57, 12.37], [-6.37, 0.0, 14.11], [-6.36, 4.47, 14.16], [-6.38, -4.47, 14.16], [-8.51, 3.01, 14.21], [-7.38, 1.48, 15.94], [-5.36, -1.48, 15.94], [-7.42, -3.01, 16.0], [-6.37, -0.0, 17.83], [-6.41, -4.49, 17.89], [-6.33, 4.49, 17.89], [-9.56, 0.0, 19.62], [-5.33, -1.46, 19.67], [-7.41, 1.46, 19.67], [-7.42, -3.01, 19.72], [-2.12, -1.44, 21.46], [-10.63, 1.44, 21.46], [-6.37, 0.0, 21.52], [-9.53, 0.02, 23.31], [-7.44, 1.45, 23.42], [-5.29, -1.45, 23.41], [-8.52, 2.99, 25.24], [-10.6, 1.47, 25.17], [-2.14, -1.47, 25.18], [-6.39, -0.01, 25.27], [-5.14, -1.41, 27.03], [-7.55, 1.44, 26.99], [-3.18, 0.02, 26.8], [-7.32, 3.84, 50.77], [-5.43, 2.92, 49.52], [-8.99, 2.66, 49.48], [-3.46, 4.32, 49.02], [-7.64, 1.34, 47.9], [-4.77, 5.66, 47.46], [-9.56, -0.02, 47.32], [-6.7, 4.29, 46.74], [-10.88, 1.31, 45.75], [-5.34, 2.98, 45.18], [-8.97, 2.66, 45.06], [-3.43, 4.34, 44.54], [-7.65, 1.33, 43.48], [-4.74, 5.68, 42.96], [-9.58, -0.03, 42.89], [-6.66, 4.32, 42.36], [-10.89, 1.3, 41.31], [-5.35, 2.98, 40.79], [-8.97, 2.66, 40.72], [-3.43, 4.34, 40.2], [-7.65, 1.33, 39.14], [-4.74, 5.68, 38.62], [-9.58, -0.03, 38.55], [-6.66, 4.32, 38.02], [-10.89, 1.3, 36.98], [-5.35, 2.98, 36.45], [-8.97, 2.66, 36.38], [-3.43, 4.34, 35.86], [-7.65, 1.33, 34.81], [-4.75, 5.67, 34.28], [-9.56, -0.02, 34.19], [-6.64, 4.31, 33.59], [-10.89, 1.3, 32.6], [-5.31, 3.0, 32.0], [-8.98, 2.66, 31.95], [-3.38, 4.37, 31.41], [-7.67, 1.34, 30.34], [-4.76, 5.67, 29.85], [-9.59, -0.04, 29.77], [-7.32, -5.08, 28.66], [-5.18, 0.83, 50.77], [-3.29, -0.09, 49.52], [-6.84, -0.35, 49.48], [-1.32, 1.31, 49.02], [-5.5, -1.66, 47.9], [-2.63, 2.65, 47.46], [-7.42, -3.03, 47.32], [-4.55, 1.28, 46.74], [-8.74, -1.7, 45.75], [-3.2, -0.02, 45.18], [-6.83, -0.35, 45.06], [-1.29, 1.33, 44.54], [-5.51, -1.68, 43.48], [-2.6, 2.67, 42.96], [-7.44, -3.04, 42.89], [-4.52, 1.31, 42.36], [-8.75, -1.71, 41.31], [-3.21, -0.02, 40.79], [-6.83, -0.35, 40.72], [-1.29, 1.33, 40.2], [-5.51, -1.68, 39.14], [-2.6, 2.67, 38.62], [-7.44, -3.04, 38.55], [-4.52, 1.31, 38.02], [-8.75, -1.71, 36.98], [-3.21, -0.02, 36.45], [-6.83, -0.35, 36.38], [-1.29, 1.33, 35.86], [-5.51, -1.68, 34.81], [-2.61, 2.66, 34.28], [-7.43, -3.04, 34.17], [-4.51, 1.31, 33.58], [-8.75, -1.7, 32.6], [-3.2, -0.04, 32.01], [-6.85, -0.35, 31.94], [-1.27, 1.34, 31.47], [-5.55, -1.69, 30.38], [-2.63, 2.62, 29.85], [-7.54, -3.11, 29.96], [-9.38, -2.36, 28.57]], "relaxed_positions_A": [[-10.6, -3.0, 7.1], [-8.63, -1.59, 6.83], [-4.11, 1.59, 6.84], [-7.42, -3.01, 8.57], [-1.09, 1.5, 8.7], [-11.66, -1.5, 8.7], [-9.56, 0.0, 8.61], [-4.24, 1.57, 10.44], [-8.5, -1.57, 10.44], [-2.14, 3.01, 10.55], [-5.33, 3.01, 12.31], [-3.21, 4.45, 12.37], [-9.53, -4.45, 12.37], [0.0, 0.0, 14.11], [-8.45, -1.55, 14.16], [-4.29, 1.55, 14.16], [-2.14, 3.01, 14.21], [-9.47, -4.54, 15.94], [-3.27, 4.54, 15.94], [-5.33, 3.01, 16.0], [0.0, 0.0, 17.83], [-4.32, 1.53, 17.89], [-8.42, -1.53, 17.89], [-3.19, 0.0, 19.62], [-3.24, 4.56, 19.67], [-1.04, 1.46, 19.67], [-5.33, 3.01, 19.72], [-8.49, -1.44, 21.46], [-4.26, 1.44, 21.46], [0.0, 0.0, 21.52], [-3.2, -0.02, 23.29], [-1.09, 1.43, 23.36], [-11.65, -1.44, 23.35], [-10.6, -2.98, 25.11], [-4.22, 1.47, 25.17], [-8.53, -1.49, 25.17], [-12.7, -0.0, 25.18], [-3.2, 4.49, 26.88], [-1.15, 1.47, 26.95], [-9.57, -0.02, 26.98], [-4.23, -3.0, 7.1], [-2.26, -1.59, 6.83], [-10.48, 1.59, 6.84], [-5.33, 3.01, 8.57], [-7.46, 1.5, 8.7], [-5.29, -1.5, 8.7], [-3.19, 0.0, 8.61], [-6.33, -4.45, 10.44], [-6.41, 4.45, 10.44], [-4.23, -3.01, 10.55], [-7.42, -3.01, 12.31], [-5.3, -1.57, 12.37], [-7.44, 1.57, 12.37], [-6.37, 0.0, 14.11], [-6.36, 4.47, 14.16], [-6.38, -4.47, 14.16], [-8.51, 3.01, 14.21], [-7.38, 1.48, 15.94], [-5.36, -1.48, 15.94], [-7.42, -3.01, 16.0], [-6.37, 0.0, 17.83], [-6.41, -4.49, 17.89], [-6.33, 4.49, 17.89], [-9.56, 0.0, 19.62], [-5.33, -1.46, 19.67], [-7.41, 1.46, 19.67], [-7.42, -3.01, 19.72], [-2.12, -1.44, 21.46], [-10.63, 1.44, 21.46], [-6.37, 0.0, 21.52], [-9.53, 0.02, 23.32], [-7.44, 1.44, 23.41], [-5.3, -1.45, 23.41], [-8.52, 2.99, 25.23], [-10.59, 1.47, 25.18], [-2.15, -1.47, 25.18], [-6.39, -0.02, 25.27], [-5.16, -1.43, 27.02], [-7.55, 1.44, 26.98], [-3.19, 0.0, 26.82], [-7.31, 3.85, 50.72], [-5.43, 2.92, 49.47], [-8.98, 2.67, 49.43], [-3.45, 4.33, 48.97], [-7.63, 1.35, 47.85], [-4.76, 5.66, 47.41], [-9.55, -0.01, 47.27], [-6.69, 4.3, 46.69], [-10.87, 1.32, 45.7], [-5.33, 2.99, 45.13], [-8.96, 2.67, 45.01], [-3.42, 4.35, 44.48], [-7.64, 1.33, 43.43], [-4.73, 5.69, 42.91], [-9.57, -0.03, 42.84], [-6.66, 4.33, 42.31], [-10.88, 1.31, 41.26], [-5.35, 2.99, 40.74], [-8.96, 2.67, 40.67], [-3.42, 4.35, 40.15], [-7.64, 1.33, 39.09], [-4.73, 5.69, 38.57], [-9.57, -0.03, 38.5], [-6.66, 4.33, 37.97], [-10.88, 1.31, 36.92], [-5.35, 2.99, 36.4], [-8.96, 2.67, 36.33], [-3.42, 4.35, 35.81], [-7.64, 1.33, 34.75], [-4.73, 5.68, 34.22], [-9.57, -0.03, 34.18], [-6.64, 4.32, 33.56], [-10.9, 1.28, 32.6], [-5.3, 3.01, 31.98], [-8.97, 2.67, 32.0], [-3.38, 4.37, 31.4], [-7.65, 1.35, 30.39], [-4.77, 5.67, 29.84], [-9.58, -0.04, 29.76], [-7.33, -5.06, 28.7], [-5.17, 0.84, 50.72], [-3.29, -0.08, 49.47], [-6.84, -0.34, 49.43], [-1.31, 1.32, 48.97], [-5.49, -1.66, 47.85], [-2.62, 2.65, 47.41], [-7.41, -3.02, 47.27], [-4.55, 1.29, 46.69], [-8.73, -1.69, 45.7], [-3.19, -0.02, 45.13], [-6.82, -0.34, 45.01], [-1.28, 1.34, 44.48], [-5.5, -1.68, 43.43], [-2.59, 2.68, 42.91], [-7.43, -3.04, 42.84], [-4.52, 1.32, 42.31], [-8.74, -1.7, 41.26], [-3.21, -0.02, 40.74], [-6.82, -0.34, 40.67], [-1.28, 1.34, 40.15], [-5.5, -1.68, 39.09], [-2.59, 2.68, 38.57], [-7.43, -3.04, 38.5], [-4.52, 1.32, 37.97], [-8.74, -1.7, 36.92], [-3.21, -0.02, 36.4], [-6.82, -0.34, 36.33], [-1.28, 1.34, 35.81], [-5.5, -1.68, 34.75], [-2.6, 2.67, 34.23], [-7.43, -3.04, 34.16], [-4.51, 1.32, 33.56], [-8.77, -1.71, 32.6], [-3.2, -0.03, 31.97], [-6.83, -0.33, 31.99], [-1.27, 1.34, 31.47], [-5.54, -1.68, 30.43], [-2.63, 2.61, 29.84], [-7.56, -3.13, 30.06], [-9.35, -2.36, 28.62]], "largest_force_eV_per_A": 0.037}, "run_times": ["structure search with the learned potential PET-MAD and D3 (160 atoms): 365 s on 16 vCPUs (AMD EPYC).", "r²SCAN+rVV10 potentials and edges of a bulk crystal in our DFT code, 2 runs (8 to 20 atoms): 6 s each on 16 vCPUs (AMD EPYC, Intel Xeon).", "HSE06 band edges of a bulk crystal in our DFT code (20 atoms): 10 s on 60 vCPUs (AMD EPYC).", "HSE06 band edges of a bulk crystal in our DFT code (8 atoms): 6 s on 16 vCPUs (AMD EPYC).", "r²SCAN+rVV10 relaxation of a slab in our DFT code, 3 runs (80 to 160 atoms): 74 to 1,413 s each on 16 vCPUs (Intel Xeon).", "r²SCAN+rVV10 single point of a slab in our DFT code, 3 runs (80 to 160 atoms): 36 to 207 s each on 16 vCPUs (AMD EPYC, Intel Xeon)."]}